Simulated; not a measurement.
{"material": "R32 Ni₃S₂(01-12) on Ima2 Sr₂In₂O₅(100)", "family": "metals on semiconductors and insulators", "design": {"substrate": "Sr2In2O5", "film": "Ni3S2", "fit": 1}, "method": "One abrupt interface between two stoichiometric slabs in vacuum, at 0 K, with the film strained to the substrate. Indices are on the axes of each space group's standard setting. Each crystal was relaxed beforehand in r²SCAN+rVV10 in VASP. The learned potential PET-MAD ranked its faces and endings, and with D3 chose the arrangement, and but for magnetic metals and some other magnets set the film's thinning and inner displacements and each slab's far face, which DFT holds as they are. r²SCAN+rVV10 in our DFT code (PAW, 480 eV, dipole correction) relaxed up to 6 Å on each side of the interface, and the same atoms of each slab alone, for up to three pairs of endings. The values are those of the pair with the highest work of separation less the cost of its two cuts, which is the potential's less what the bare slabs gain in DFT. That pair's bare substrate is then looked up in a table, made once beforehand, of the slabs that this library's calculations relaxed for the same cut of that face. The lowest in the same cell and on the same k-mesh is taken, unless one on another mesh, or in a smaller cell that tiles this one, is clearly lower. Any with more paired anions is passed over. The table's slab is run as it stands, in this cell and on this k-mesh, and here it's 0.40 J/m² lower than the search's own. So the work of separation, the substrate's bare levels and the dipole are that slab's. The bare film is the search's own, and may not be its lowest. The field that carries the joined cell's band edges to the interface is still fitted with the search's own slab. Band edges are those of the unstrained bulk crystals in HSE06, plus any spin–orbit shift, lined up by the atoms' potentials in each slab's middle, and followed to the interface along any field there. The spin–orbit shifts of Sr₂In₂O₅ are from r²SCAN in VASP. For Sr₂In₂O₅, VASP's first run ended with a residual of over 0.02 in its density, so the shifts are a second's, which left the kinetic energy's density unmixed.", "check_against_measurements": {"summary": "The barriers were compared with published measurements on 249 pairs, whatever face was measured and with a pair's two barriers related by its measured gap, and were 0.45 eV off for electrons and 0.53 for holes (root mean square), with the largest misses on wide gaps. Their differences between two substrates under one metal beat predicting none, though for electrons only narrowly without the gaps of over 5 eV, but those between two metals on one substrate didn't: they were 0.44 eV off against 0.38, though 70% of those measured at 0.2 eV or more had the right sign. The works were compared with those of 62 pairs, mostly from liquid drops on ceramics or glass and then raised by 28% (the median by which the solid metals' calculated surface energies exceed their liquids' measured surface tensions), and were 0.76 J/m² too high on average, most of all on nitrides, SiC and diamond, and their differences were worse than predicting none (1.04 against 0.54 J/m²). The dipole is unchecked. Where two metals' barriers were calculated to differ by 0.65 eV or more, the measured difference was typically a third of that, so a ranking of metals is the calculation's, and may not hold in real contacts. The 25 electron barriers that were calculated at 0.6 eV or less, with 1.5 eV or more for holes, were 0.5 eV too low on average. About a fifth of the library was added after this comparison: most of its magnets, ordered alloys and semimetals, every crystal of over 24 atoms, and those with Pr, Nd or a noble gas. Eleven electron barriers with those metals, seven of them Cr's, were then 0.77 eV off, or 0.43 without Cr on BN, which was 2.2 eV too low. Three more were stopped unfinished.", "properties": {"electron barrier": {"bar": "missed, with an error in a change of substrate of 0.63 eV, against a bar of 0.40 and 1.31 for predicting no change", "least_change_taken_as_resolved": "0.65 eV"}, "hole barrier": {"bar": "missed, with an error in a change of substrate of 0.80 eV, against a bar of 0.40 and 1.71 for predicting no change", "least_change_taken_as_resolved": "0.8 eV"}}, "failed": {"a barrier's change between two metals on one substrate": "an error of 0.44 eV, against a bar of 0.40 and 0.38 for predicting no change", "work of separation": "an error in a change of 1.04 J/m², against a bar of 0.45 and 0.54 for predicting no change"}}, "known_limit": "Against measurements of liquid metals on crystals with a gap, this method's works of separation did worse than predicting no change. They are those of ideal, clean faces, and can be many times the measured ones, above all on diamond, SiC and nitrides. Our DFT code often warns that a k-mesh, which is shifted off Γ, lacks the crystal's symmetry. For 107 bulk crystals with that warning, the HSE06 gaps were within 0.1 eV of VASP's. Its effect on the slabs is untested.", "warnings": ["Nothing tests how far the two crystals would react in time, or whether this interface could be grown. Other faces, endings or oxygen contents can give very different values."], "caution": "Some of these results are doubtful; see the notes after them.", "substrate": {"formula": "Sr2In2O5", "space_group": "Ima2", "lattice_lengths_A": [15.853, 6.059, 5.819], "face": "(100)", "cells_in_the_ending": 1, "outer_planes_before_relaxing": "InO, O₂ at 1.8 Å, Sr₂ at 2.3 Å (the cut goes through a plane of In₂O₂, and leaves it partly filled, with InO)", "on_the_relaxed_bare_face": "each element's outermost atom lies at a depth of 0.0 Å for Sr, 0.4 Å for O and 1.5 Å for In", "hse06_gap_eV": 2.3, "r2scan_rvv10_gap_without_spin_orbit_coupling_eV": 1.4, "spin_orbit_coupling_included": true, "bare_ionisation_energy_eV": 4.33, "bare_electron_affinity_eV": 2.03}, "film": {"formula": "Ni3S2", "space_group": "R32", "lattice_lengths_A": [5.659, 5.659, 7.032], "face": "(01-12)", "cells_in_the_ending": 1, "outer_planes_before_relaxing": "Ni, Ni at 0.7 Å, S₂ at 1.4 Å, Ni at 2.1 Å", "on_the_relaxed_bare_face": "each element's outermost atom lies at a depth of 0.0 Å for S and 0.4 Å for Ni", "note": "The lattice lengths are the unstrained crystal's, and the bare levels the strained film's.", "bare_work_function_eV": null}, "fit": "3 cells of Ni₃S₂(01-12) on 2 of Sr₂In₂O₅(100), with [2-1-10] along [001], in 70.5 Å² and 183 atoms; the film is strained by +2.8% and +0.4% in the plane and −1.4% along its normal", "values": {"electron_barrier_eV": 0.71, "hole_barrier_eV": 1.58, "work_of_separation_J_per_m2": null, "shortest_distance_across_A": 1.82, "interface_dipole_eV": null}, "standard_errors": {"electron_barrier_eV": 0.11, "hole_barrier_eV": 0.11, "work_of_separation_J_per_m2": null, "shortest_distance_across_A": 0.11, "interface_dipole_eV": null}, "definitions": {"electron_barrier_eV": "The substrate's conduction edge less the Fermi level.", "hole_barrier_eV": "The Fermi level less the substrate's valence edge.", "work_of_separation_J_per_m2": "The energy to part the interface into two relaxed slabs, with the film still strained.", "shortest_distance_across_A": "The shortest distance between an atom of the substrate and one of the film.", "interface_dipole_eV": "How far joining raises the film's levels against the substrate's, from where a common vacuum level puts them.", "standard_errors": "Rough allowances for tied endings or joined cells, a field in a slab, charge in r²SCAN's bands or a semimetal's gap on the k-mesh. They aren't statistical, and leave out the method's own error."}, "search": ["Sr₂In₂O₅ ends, before relaxing and in one cell of its face, in InO, O₂ at 1.8 Å, Sr₂ at 2.3 Å (the cut goes through a plane of In₂O₂, and leaves it partly filled, with InO)", "Ni₃S₂ ends, before relaxing and in one cell of its face, in Ni, Ni at 0.7 Å, S₂ at 1.4 Å, Ni at 2.1 Å", "Ni₃S₂ is chiral, and the search may have laid it in either hand"], "other_endings": ["with Ni₃S₂ ending in S, Ni at 0.7 Å, Ni at 1.4 Å, Ni at 2.1 Å (the cut goes through a plane of S₂, and leaves it partly filled, with S), the search's own cells rank 0.14 J/m² behind in the same DFT, and that pair was taken no further", "with Ni₃S₂ ending in Ni, S₂ at 0.7 Å, Ni at 1.4 Å, Ni at 2.1 Å, the search's own cells rank 0.43 J/m² behind in the same DFT, and that pair was taken no further", "another pair of endings ties with the first, in this ranking or in the potential's alone, so its values could have come first"], "bonding": "shortest distance across 1.82 Å (Ni–O, the film's atom first); contacts within 1.17 times their covalent radii and 0.7 Å of both atoms' shortest: Ni–O 8.5 per nm² at 1.82–1.99 Å, Ni–In 4.3 per nm² at 2.50–2.84 Å, S–In 1.4 per nm² at 2.68 Å", "structure": {"cell_A": [[5.819, 0.0, 0.0], [0.0, 12.118, 0.0], [0.0, 0.0, 51.2]], "symbols": "In O O O Sr Sr O O In In O O Sr Sr O O In In O O O O Sr Sr O O In In O O Sr Sr O O In In O O O O Sr Sr O O In In O O Sr Sr O O In O In O O O Sr Sr O O In In O O Sr Sr O O In In O O O O Sr Sr O O In In O O Sr Sr O O In In O O O O Sr Sr O O In In O O Sr Sr O O In O Ni S S Ni Ni Ni S S Ni Ni Ni S S Ni Ni Ni S S Ni Ni Ni S S Ni Ni Ni S S Ni Ni Ni S S Ni Ni Ni S S Ni Ni Ni S S Ni Ni Ni S S Ni Ni Ni S S Ni Ni Ni S S Ni Ni Ni S S Ni Ni Ni S S Ni Ni Ni S S Ni Ni", "substrate_atoms": 108, "positions_from_the_learned_potential_A": [[2.84, 5.62, 7.19], [2.9, 3.75, 6.85], [2.64, 0.56, 8.87], [5.49, 2.57, 9.06], [0.0, 0.28, 9.54], [3.04, 2.96, 9.25], [1.44, 4.58, 10.87], [4.34, 4.66, 10.88], [2.86, 0.04, 11.22], [5.77, 3.07, 11.07], [1.4, 1.53, 11.42], [4.33, 1.49, 11.5], [0.03, 5.91, 12.84], [2.94, 3.17, 12.84], [2.61, 5.58, 13.33], [5.52, 3.51, 13.33], [0.19, 2.65, 15.1], [3.1, 0.38, 15.1], [2.28, 2.32, 15.1], [5.19, 0.71, 15.1], [5.52, 3.51, 16.87], [2.61, 5.58, 16.87], [2.94, 3.17, 17.37], [0.03, 5.91, 17.37], [4.34, 1.48, 18.8], [1.43, 1.55, 18.8], [5.77, 3.03, 19.07], [2.86, 0.0, 19.07], [4.34, 4.58, 19.33], [1.43, 4.51, 19.33], [2.94, 2.89, 20.76], [0.03, 0.14, 20.76], [5.52, 2.55, 21.26], [2.61, 0.48, 21.26], [3.1, 5.68, 23.03], [0.19, 3.41, 23.03], [5.19, 5.35, 23.03], [2.28, 3.74, 23.03], [2.61, 0.48, 24.8], [5.52, 2.55, 24.8], [0.1, 0.09, 25.28], [2.9, 2.87, 25.32], [1.35, 4.52, 27.06], [4.3, 4.58, 26.75], [2.9, 0.02, 27.03], [5.74, 3.02, 26.87], [1.4, 1.55, 27.1], [4.3, 1.62, 27.48], [5.58, 6.16, 28.69], [2.86, 3.26, 28.81], [3.13, 5.73, 29.12], [4.94, 3.66, 30.58], [2.89, 0.54, 30.84], [1.36, 1.84, 30.16], [2.84, 11.68, 7.19], [2.9, 9.81, 6.85], [2.64, 6.62, 8.87], [5.49, 8.63, 9.06], [0.0, 6.33, 9.54], [3.04, 9.02, 9.25], [1.44, 10.64, 10.87], [4.34, 10.72, 10.88], [2.86, 6.1, 11.22], [5.77, 9.13, 11.07], [1.4, 7.59, 11.42], [4.33, 7.55, 11.5], [0.03, 11.97, 12.84], [2.94, 9.23, 12.84], [2.61, 11.64, 13.33], [5.52, 9.57, 13.33], [0.19, 8.71, 15.1], [3.1, 6.44, 15.1], [2.28, 8.38, 15.1], [5.19, 6.77, 15.1], [5.52, 9.57, 16.87], [2.61, 11.64, 16.87], [2.94, 9.23, 17.37], [0.03, 11.97, 17.37], [4.34, 7.54, 18.8], [1.43, 7.61, 18.8], [5.77, 9.09, 19.07], [2.86, 6.06, 19.07], [4.34, 10.64, 19.33], [1.43, 10.57, 19.33], [2.94, 8.94, 20.76], [0.03, 6.2, 20.76], [5.52, 8.61, 21.26], [2.61, 6.54, 21.26], [3.1, 11.74, 23.03], [0.19, 9.47, 23.03], [5.19, 11.41, 23.03], [2.28, 9.8, 23.03], [2.61, 6.54, 24.8], [5.52, 8.61, 24.8], [5.8, 6.29, 25.29], [2.92, 8.97, 25.33], [1.45, 10.57, 26.78], [4.39, 10.75, 26.65], [2.8, 6.09, 26.99], [5.74, 9.16, 27.09], [1.3, 7.56, 27.12], [4.23, 7.66, 27.2], [0.1, 12.07, 28.78], [2.87, 9.18, 28.83], [2.68, 11.58, 29.13], [5.34, 9.68, 29.29], [2.27, 6.32, 30.87], [1.11, 7.81, 29.99], [0.82, 7.04, 44.35], [1.57, 9.02, 44.19], [4.52, 6.7, 43.99], [3.65, 8.73, 43.46], [0.05, 5.56, 42.61], [3.67, 6.67, 41.96], [4.41, 8.65, 41.25], [1.51, 6.54, 41.19], [0.76, 8.54, 40.52], [2.98, 5.54, 39.83], [0.77, 6.52, 39.09], [1.51, 8.54, 38.42], [4.43, 6.48, 38.4], [3.67, 8.49, 37.72], [0.06, 5.47, 37.0], [3.7, 6.49, 36.27], [4.38, 8.52, 35.58], [1.56, 6.44, 35.56], [0.72, 8.41, 34.86], [3.14, 5.42, 34.15], [0.93, 6.34, 33.36], [1.41, 8.47, 32.77], [4.64, 6.16, 32.66], [3.51, 7.95, 32.4], [0.23, 4.72, 31.61], [0.82, 11.08, 44.35], [1.57, 0.94, 44.19], [4.52, 10.74, 43.99], [3.65, 0.65, 43.46], [0.05, 9.6, 42.61], [3.67, 10.71, 41.96], [4.41, 0.57, 41.25], [1.51, 10.58, 41.19], [0.76, 0.46, 40.52], [2.98, 9.58, 39.83], [0.77, 10.56, 39.09], [1.51, 0.46, 38.42], [4.43, 10.52, 38.4], [3.67, 0.41, 37.72], [0.06, 9.51, 37.0], [3.64, 10.5, 36.29], [4.37, 0.35, 35.63], [1.48, 10.44, 35.53], [0.66, 0.28, 34.9], [2.91, 9.55, 34.12], [0.58, 10.4, 33.35], [1.02, 0.38, 32.7], [4.43, 10.01, 32.36], [4.58, 0.06, 32.59], [0.11, 9.0, 30.93], [0.82, 3.0, 44.35], [1.57, 4.98, 44.19], [4.52, 2.66, 43.99], [3.65, 4.69, 43.46], [0.05, 1.52, 42.61], [3.67, 2.63, 41.96], [4.41, 4.61, 41.25], [1.51, 2.5, 41.19], [0.76, 4.5, 40.52], [2.98, 1.5, 39.83], [0.77, 2.49, 39.09], [1.51, 4.5, 38.42], [4.43, 2.44, 38.4], [3.67, 4.45, 37.72], [0.06, 1.43, 37.0], [3.69, 2.43, 36.28], [4.5, 4.45, 35.63], [1.54, 2.33, 35.65], [0.92, 4.4, 34.97], [2.9, 1.2, 34.24], [0.78, 2.39, 33.62], [1.77, 4.22, 32.95], [4.4, 2.24, 33.05], [3.75, 4.12, 32.07], [5.74, 2.02, 31.33]], "relaxed_positions_A": [[2.84, 5.62, 7.19], [2.9, 3.75, 6.85], [2.64, 0.56, 8.87], [5.49, 2.57, 9.06], [0.0, 0.28, 9.54], [3.04, 2.96, 9.25], [1.44, 4.58, 10.87], [4.34, 4.66, 10.88], [2.86, 0.04, 11.22], [5.77, 3.07, 11.07], [1.4, 1.53, 11.42], [4.33, 1.49, 11.5], [0.03, 5.91, 12.84], [2.94, 3.17, 12.84], [2.61, 5.58, 13.33], [5.52, 3.51, 13.33], [0.19, 2.65, 15.1], [3.1, 0.38, 15.1], [2.28, 2.32, 15.1], [5.19, 0.71, 15.1], [5.52, 3.51, 16.87], [2.61, 5.58, 16.87], [2.94, 3.17, 17.37], [0.03, 5.91, 17.37], [4.34, 1.48, 18.8], [1.43, 1.55, 18.8], [5.77, 3.03, 19.07], [2.86, 0.0, 19.07], [4.34, 4.58, 19.33], [1.43, 4.51, 19.33], [2.94, 2.89, 20.76], [0.03, 0.14, 20.76], [5.52, 2.55, 21.26], [2.61, 0.48, 21.26], [3.1, 5.68, 23.03], [0.19, 3.41, 23.03], [5.19, 5.35, 23.03], [2.28, 3.74, 23.03], [2.61, 0.48, 24.8], [5.52, 2.55, 24.8], [0.12, 0.09, 25.26], [2.9, 2.87, 25.3], [1.32, 4.55, 27.07], [4.29, 4.58, 26.72], [2.92, 0.03, 27.03], [5.74, 3.03, 26.86], [1.43, 1.58, 27.11], [4.33, 1.62, 27.51], [5.59, 6.19, 28.68], [2.85, 3.26, 28.79], [3.15, 5.72, 29.11], [4.91, 3.64, 30.55], [2.95, 0.54, 30.84], [1.39, 1.82, 30.18], [2.84, 11.68, 7.19], [2.9, 9.81, 6.85], [2.64, 6.62, 8.87], [5.49, 8.63, 9.06], [0.0, 6.33, 9.54], [3.04, 9.02, 9.25], [1.44, 10.64, 10.87], [4.34, 10.72, 10.88], [2.86, 6.1, 11.22], [5.77, 9.13, 11.07], [1.4, 7.59, 11.42], [4.33, 7.55, 11.5], [0.03, 11.97, 12.84], [2.94, 9.23, 12.84], [2.61, 11.64, 13.33], [5.52, 9.57, 13.33], [0.19, 8.71, 15.1], [3.1, 6.44, 15.1], [2.28, 8.38, 15.1], [5.19, 6.77, 15.1], [5.52, 9.57, 16.87], [2.61, 11.64, 16.87], [2.94, 9.23, 17.37], [0.03, 11.97, 17.37], [4.34, 7.54, 18.8], [1.43, 7.61, 18.8], [5.77, 9.09, 19.07], [2.86, 6.06, 19.07], [4.34, 10.64, 19.33], [1.43, 10.57, 19.33], [2.94, 8.94, 20.76], [0.03, 6.2, 20.76], [5.52, 8.61, 21.26], [2.61, 6.54, 21.26], [3.1, 11.74, 23.03], [0.19, 9.47, 23.03], [5.19, 11.41, 23.03], [2.28, 9.8, 23.03], [2.61, 6.54, 24.8], [5.52, 8.61, 24.8], [5.81, 6.29, 25.29], [2.93, 8.97, 25.32], [1.48, 10.58, 26.8], [4.42, 10.76, 26.63], [2.8, 6.1, 26.98], [5.75, 9.17, 27.08], [1.32, 7.58, 27.11], [4.24, 7.67, 27.2], [0.14, 12.07, 28.78], [2.88, 9.18, 28.82], [2.72, 11.6, 29.13], [5.37, 9.68, 29.27], [2.28, 6.28, 30.86], [1.15, 7.79, 29.99], [0.81, 7.0, 44.34], [1.55, 8.97, 44.19], [4.5, 6.66, 43.98], [3.64, 8.69, 43.46], [0.04, 5.52, 42.6], [3.66, 6.63, 41.95], [4.4, 8.6, 41.25], [1.49, 6.5, 41.19], [0.74, 8.5, 40.52], [2.96, 5.5, 39.83], [0.76, 6.48, 39.09], [1.5, 8.49, 38.41], [4.41, 6.44, 38.39], [3.66, 8.44, 37.71], [0.04, 5.43, 36.99], [3.68, 6.47, 36.26], [4.39, 8.49, 35.56], [1.55, 6.41, 35.55], [0.72, 8.39, 34.85], [3.11, 5.4, 34.14], [0.9, 6.32, 33.35], [1.4, 8.45, 32.73], [4.62, 6.16, 32.61], [3.52, 7.97, 32.36], [0.22, 4.72, 31.56], [0.81, 11.04, 44.34], [1.55, 0.89, 44.19], [4.5, 10.7, 43.98], [3.64, 0.61, 43.46], [0.04, 9.56, 42.6], [3.66, 10.67, 41.95], [4.4, 0.53, 41.25], [1.49, 10.54, 41.19], [0.74, 0.42, 40.52], [2.96, 9.54, 39.83], [0.76, 10.52, 39.09], [1.5, 0.42, 38.41], [4.41, 10.48, 38.39], [3.66, 0.37, 37.71], [0.04, 9.47, 36.99], [3.62, 10.47, 36.28], [4.34, 0.32, 35.61], [1.47, 10.42, 35.51], [0.63, 0.25, 34.88], [2.92, 9.53, 34.11], [0.6, 10.39, 33.33], [1.0, 0.36, 32.67], [4.45, 10.0, 32.29], [4.56, 0.05, 32.68], [0.16, 9.0, 30.92], [0.81, 2.96, 44.34], [1.55, 4.93, 44.19], [4.5, 2.62, 43.98], [3.64, 4.65, 43.46], [0.04, 1.48, 42.6], [3.66, 2.59, 41.95], [4.4, 4.57, 41.25], [1.49, 2.46, 41.19], [0.74, 4.46, 40.52], [2.96, 1.46, 39.83], [0.76, 2.44, 39.09], [1.5, 4.46, 38.41], [4.41, 2.4, 38.39], [3.66, 4.4, 37.71], [0.04, 1.39, 36.99], [3.66, 2.4, 36.29], [4.47, 4.42, 35.62], [1.51, 2.32, 35.67], [0.88, 4.38, 34.97], [2.86, 1.21, 34.26], [0.75, 2.37, 33.63], [1.74, 4.19, 32.92], [4.36, 2.23, 33.03], [3.75, 4.14, 32.07], [5.74, 2.02, 31.34]], "largest_force_eV_per_A": 0.02}, "notes_on_the_results": {"warnings": ["The slab of Sr₂In₂O₅ carries a field, by which its levels are put 0.74 eV lower at the interface than in its middle. The values are less sure for that.", "Alone, the slab of Sr₂In₂O₅ has states deep in its gap, as a face that isn't fully reconstructed does. Its bare levels, the dipole and the work may therefore be far from a real surface's, and so may the line-up where the crystals hardly bond.", "The joined cell has rearranged, moving an atom of O in Sr₂In₂O₅ by 1.6 Å, and another search could end elsewhere.", "The crystals have begun to react or mix, and the values include that. These atoms have lost at least half of their shortest bonds to their own crystal, and are bonded to the other: 1 O of Sr₂In₂O₅ (from In to Ni).", "Alone, the slab of Sr₂In₂O₅ has rearranged, moving an atom of In by 3.5 Å. Its bare levels are that slab's, and the work is measured against it.", "Alone, the slab of Ni₃S₂ has rearranged, moving an atom of Ni by 1.8 Å. Its bare levels are that slab's, and the work is measured against it.", "The method joins the film to the table's slab again only where under 0.5 J/m² of work is left, so this joined cell is the search's own, and may not be the lowest. A lower one would have a higher work, and could have another line-up and dipole.", "The comparison with measurements had each search's own bare slabs and joined cell, so it doesn't test a work that is found this way."], "why_null": "Values of bare_work_function_eV, work_of_separation_J_per_m2 and interface_dipole_eV that aren't known to be sound are left out."}, "run_times": ["structure search with the learned potential PET-MAD and D3 (183 atoms): 860 s on 16 vCPUs (AMD EPYC).", "r²SCAN+rVV10 potentials and edges of a bulk crystal in our DFT code (18 atoms): 13 s on 16 vCPUs (AMD EPYC).", "HSE06 band edges of a bulk crystal in our DFT code (18 atoms): 15 s on 60 vCPUs (AMD EPYC).", "r²SCAN+rVV10 relaxation of a slab in our DFT code, 7 runs (75 to 183 atoms): 78 to 1,028 s each on 16 vCPUs (AMD EPYC).", "r²SCAN+rVV10 single point of a slab in our DFT code, 3 runs (183 atoms): 359 to 494 s each on 60 vCPUs (AMD EPYC, Intel Xeon).", "r²SCAN+rVV10 single point of a slab in our DFT code, 4 runs (75 to 108 atoms): 96 to 178 s each on 16 vCPUs (AMD EPYC).", "r²SCAN+rVV10 single point of the table's slab in our DFT code (108 atoms): 221 s on 16 vCPUs (Intel Xeon).", "HSE06 band edges of Sr₂In₂O₅, at listed points and over the zone, in our DFT code (18 atoms): 29 s on 16 vCPUs (Intel Xeon)."]}